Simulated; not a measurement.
{"series": "Core-level shifts of the host's atoms around a guest on a site of Si next to N on a site of O in α-quartz SiO₂", "what_changes": "the guest and the charge, and with them at times the shape or the kind of site", "about": "These values are gathered from the members' own records, and the series may have further members that aren't given here. A pair of members is compared in the methods that have both. The methods disagree on it if two put it in opposite orders, each by more than any stated margin, and it's otherwise too close to tell if one is within that margin. Signs are counted likewise. A percentage is null where the mean size is within the margin. Agreement between methods doesn't show that they're right.", "quantities": [{"quantity": "the O 1s shift of any O that is bonded to H, or else of the defect's own O, or else of the one whose bonds it changes most, or if our count of bonds finds none, of the one within 5.5 Å that has the largest initial-state shift, against its own site in the perfect crystal (or, if it's on none, the mean of the sites), in eV", "methods_and_checks": ["Each is a ΔSCF shift in VASP, with a whole core hole, on r²SCAN's structure in a cell of 144 sites, and is positive for a higher binding energy. A small v is a vacancy. This method missed its lab check: r²SCAN's shifts of hosts' atoms were a mean 56% off those measured for the same bonds at surfaces, at interfaces and in films, mostly too large at charged defects and too small at neutral ones, and its shifts of guests were 89% off. That of Si–H in silicon had the wrong sign, and no metal's line was checked."], "members": [{"member": "As_Si–N_O(0)", "note": "The O is on or near a site of its own, 1.7 Å from the nearest part of the defect, and has 1 Si at 1.64 Å and 1 As at 1.72 Å. Another O's initial-state shift in r²SCAN is the other way, -0.30 eV against this one's +0.81.", "r²SCAN": 0.22, "HSE06": 0.25, "PBEsol": 0.18}, {"member": "Ge_Si–N_O(-1)", "note": "The O is on or near a site of its own, 1.8 Å from the nearest part of the defect, and has 1 Si at 1.60 Å and 1 Ge at 1.79 Å.", "r²SCAN": -1.79, "HSE06": -1.77, "PBEsol": -1.73}], "agreement": {"margin": 0.1, "all methods": {"on_each_member's_sign": {"agree": 2, "disagree": 0}, "on_each_pair's_order": {"agree": 1, "disagree": 0}}, "HSE06 against r²SCAN": {"on_each_member's_sign": {"agree": 2, "disagree": 0}, "on_each_pair's_order": {"agree": 1, "disagree": 0}, "mean_difference": 0.025, "mean_absolute_difference_as_percent_of_the_mean_size": 2.5, "mean_absolute_difference_in_changes_between_members_as_percent_of_their_mean_size": 0.5}, "PBEsol against r²SCAN": {"on_each_member's_sign": {"agree": 2, "disagree": 0}, "on_each_pair's_order": {"agree": 1, "disagree": 0}, "mean_difference": 0.01, "mean_absolute_difference_as_percent_of_the_mean_size": 5.0, "mean_absolute_difference_in_changes_between_members_as_percent_of_their_mean_size": 5.0}}}]}